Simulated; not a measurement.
{"formula": "Zr6GeTe2", "space_group": "P-62m", "property": "Bader charges", "method": {"name": "r²SCAN, with Bader's analysis of the density", "program": "our DFT code", "known_error": "In our tests on over 100 crystals, our DFT code's and VASP's mean charges of an element differed by 0.01 e in the median, and by about 0.3 e at most, in perchlorates, where our DFT code's match a calculation with all the electrons."}, "notes": ["A Bader charge is not an oxidation state: in a salt it's usually smaller, and in an alloy it also counts how the atoms share the space.", "Our own script averages the atoms' charges, and gives any maximum of the density on a bond between two like atoms of a non-metal or metalloid to those atoms.", "Electrons between the atoms, as in an electride, count as an atom's unless the density has a maximum there.", "The values leave out spin–orbit coupling."], "caution": "The crystal's structure or ground state is in some doubt; see the notes after the results.", "structure": {"cell": {"a": 7.612, "c": 3.901}, "sites": [["Zr", "3f", 0.4036, 0, 0], ["Zr", "3g", 0.7536, 0, 0.5], ["Ge", "1a", 0, 0, 0], ["Te", "2d", "1/3", "2/3", 0.5]], "relaxed_in": "r²SCAN", "starting_structure": "a guess, made by putting other elements into another crystal's structure, and relaxing or resizing it with learned potentials"}, "values": {"mean_charges_e": {"Zr": 0.91, "Ge": -1.99, "Te": -1.74}, "mean_basin_volumes_Å3": {"Zr": 18.4, "Ge": 24.2, "Te": 30.6}}, "ground_state": {"method": "r²SCAN", "program": "our DFT code", "energy_above_hull_meV_per_atom": 38, "magnetic_order": "ferromagnetic"}, "notes_on_the_results": {"notes": ["The remaining notes are on the crystal's structure and ground state.", "DFT often gives a metal weak moments that the real one lacks, so this one's may not be real."]}, "run_times": {"this_property": ["Our DFT code, r²SCAN single point with Bader charges (9 atoms, 637 k-points, spin-polarised): 2.1 min on 4 vCPUs (AMD EPYC)."]}}